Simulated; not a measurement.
{"material": "P6₃/mmc Ti₂AlC(0001) on P4/nmm SrHCl(001)", "family": "metals on semiconductors and insulators", "design": {"substrate": "SrHCl", "film": "Ti2AlC", "fit": 1}, "method": "One abrupt interface between two stoichiometric slabs in vacuum, at 0 K, with the film strained to the substrate. Indices are on the axes of each space group's standard setting. Each crystal was relaxed beforehand in r²SCAN+rVV10 in VASP. The learned potential PET-MAD ranked its faces and endings, and with D3 chose the arrangement, and but for magnetic metals and some other magnets set the film's thinning and inner displacements and each slab's far face, which DFT holds as they are. r²SCAN+rVV10 in our DFT code (PAW, 480 eV, dipole correction) relaxed up to 6 Å on each side of the interface, and the same atoms of each slab alone, for up to three pairs of endings. The values are those of the pair with the highest work of separation less the cost of its two cuts, which is the potential's less what the bare slabs gain in DFT. Band edges are those of the unstrained bulk crystals in HSE06, plus any spin–orbit shift from r²SCAN in VASP, lined up by the atoms' potentials in each slab's middle, and followed to the interface along any field there.", "check_against_measurements": {"summary": "The barriers were compared with published measurements on 249 pairs, whatever face was measured and with a pair's two barriers related by its measured gap, and were 0.45 eV off for electrons and 0.53 for holes (root mean square), with the largest misses on wide gaps. Their differences between two substrates under one metal beat predicting none, though for electrons only narrowly without the gaps of over 5 eV, but those between two metals on one substrate didn't: they were 0.44 eV off against 0.38, though 70% of those measured at 0.2 eV or more had the right sign. The works were compared with those of 62 pairs, mostly from liquid drops on ceramics or glass and then raised by 28% (the median by which the solid metals' calculated surface energies exceed their liquids' measured surface tensions), and were 0.76 J/m² too high on average, most of all on nitrides, SiC and diamond, and their differences were worse than predicting none (1.04 against 0.54 J/m²). The dipole is unchecked. Where two metals' barriers were calculated to differ by 0.65 eV or more, the measured difference was typically a third of that, so a ranking of metals is the calculation's, and may not hold in real contacts. The 25 electron barriers that were calculated at 0.6 eV or less, with 1.5 eV or more for holes, were 0.5 eV too low on average. About a fifth of the library was added after this comparison: most of its magnets, ordered alloys and semimetals, every crystal of over 24 atoms, and those with Pr, Nd or a noble gas. Eleven electron barriers with those metals, seven of them Cr's, were then 0.77 eV off, or 0.43 without Cr on BN, which was 2.2 eV too low. Three more were stopped unfinished.", "properties": {"electron barrier": {"bar": "missed, with an error in a change of substrate of 0.63 eV, against a bar of 0.40 and 1.31 for predicting no change", "least_change_taken_as_resolved": "0.65 eV"}, "hole barrier": {"bar": "missed, with an error in a change of substrate of 0.80 eV, against a bar of 0.40 and 1.71 for predicting no change", "least_change_taken_as_resolved": "0.8 eV"}}, "failed": {"a barrier's change between two metals on one substrate": "an error of 0.44 eV, against a bar of 0.40 and 0.38 for predicting no change", "work of separation": "an error in a change of 1.04 J/m², against a bar of 0.45 and 0.54 for predicting no change"}}, "known_limit": "Against measurements of liquid metals on crystals with a gap, this method's works of separation did worse than predicting no change. They are those of ideal, clean faces, and can be many times the measured ones, above all on diamond, SiC and nitrides.", "warnings": ["Nothing tests how far the two crystals would react in time, or whether this interface could be grown. Other faces, endings or oxygen contents can give very different values."], "substrate": {"formula": "SrHCl", "space_group": "P4/nmm", "lattice_lengths_A": [4.085, 4.085, 6.942], "face": "(001)", "cells_in_the_ending": 1, "outer_planes_before_relaxing": "Cl, Sr at 1.0 Å, H₂ at 2.4 Å", "on_the_relaxed_bare_face": "each element's outermost atom lies at a depth of 0.0 Å for Cl, 1.1 Å for Sr and 2.5 Å for H", "hse06_gap_eV": 5.04, "r2scan_rvv10_gap_without_spin_orbit_coupling_eV": 4.34, "spin_orbit_coupling_included": true, "bare_ionisation_energy_eV": 6.93, "bare_electron_affinity_eV": 1.88}, "film": {"formula": "Ti2AlC", "space_group": "P6_3/mmc", "lattice_lengths_A": [3.052, 3.052, 13.682], "face": "(0001)", "cells_in_the_ending": 1, "outer_planes_before_relaxing": "Ti, C at 1.1 Å, Ti at 2.3 Å", "on_the_relaxed_bare_face": "each element's outermost atom lies at a depth of 0.0 Å for Ti, 1.1 Å for C and 4.6 Å for Al", "note": "The lattice lengths are the unstrained crystal's, and the bare levels the strained film's.", "bare_work_function_eV": 4.79}, "fit": "15 cells of Ti₂AlC(0001) on 7 of SrHCl(001), with [1-210] along [120], in 116.8 Å² and 246 atoms; the film is strained by +0.1% and −3.6% in the plane and +1.0% along its normal", "values": {"electron_barrier_eV": 0.75, "hole_barrier_eV": 4.29, "work_of_separation_J_per_m2": 0.95, "shortest_distance_across_A": 2.53, "interface_dipole_eV": 2.16}, "standard_errors": {}, "definitions": {"electron_barrier_eV": "The substrate's conduction edge less the Fermi level.", "hole_barrier_eV": "The Fermi level less the substrate's valence edge.", "work_of_separation_J_per_m2": "The energy to part the interface into two relaxed slabs, with the film still strained.", "shortest_distance_across_A": "The shortest distance between an atom of the substrate and one of the film.", "interface_dipole_eV": "How far joining raises the film's levels against the substrate's, from where a common vacuum level puts them."}, "search": ["the learned potential PET-MAD, with D3's dispersion, relaxed 32 placings of 2 pairs of endings, and has a work of separation of 1.19 J/m² for this one", "SrHCl ends, before relaxing and in one cell of its face, in Cl, Sr at 1.0 Å, H₂ at 2.4 Å", "Ti₂AlC ends, before relaxing and in one cell of its face, in Ti, C at 1.1 Å, Ti at 2.3 Å"], "other_endings": ["in the same DFT with Ti₂AlC ending in Al, Ti at 2.3 Å, which ranks 0.76 J/m² behind: electron barrier 1.92 eV, hole barrier 3.12 eV, dipole +0.43 eV and work of separation 0.21 J/m², with a bare work function of 4.23 eV for Ti₂AlC and Al–Cl nearest across (its joined cell's furthest atom, of Cl, moved 0.18 Å)"], "bonding": "shortest distance across 2.53 Å (Ti–Cl, the film's atom first); contacts within 1.17 times their covalent radii and 0.7 Å of both atoms' shortest: Ti–Cl 15.4 per nm² at 2.53–2.94 Å", "structure": {"cell_A": [[4.085, 8.169, 0.0], [-12.254, 4.085, 0.0], [0.0, 0.0, 46.08]], "symbols": "Cl Sr H H Sr Cl Cl Sr H H Sr Cl Cl Sr H H Sr Cl Cl Sr H H Sr Cl Cl Sr H H Sr Cl Cl Sr H H Sr Cl Cl Sr H H Sr Cl Cl Sr H H Sr Cl Cl Sr H H Sr Cl Cl Sr H H Sr Cl Cl Sr H H Sr Cl Cl Sr H H Sr Cl Cl Sr H H Sr Cl Cl Sr H H Sr Cl Cl Sr H H Sr Cl Cl Sr H H Sr Cl Cl Sr H H Sr Cl Cl Sr H H Sr Cl Cl Sr H H Sr Cl Cl Sr H H Sr Cl Cl Sr H H Sr Cl Al Ti C Ti Al Ti C Ti Al Ti C Ti Al Ti C Ti Al Ti C Ti Al Ti C Ti Al Ti C Ti Al Ti C Ti Al Ti C Ti Al Ti C Ti Al Ti C Ti Al Ti C Ti Al Ti C Ti Al Ti C Ti Al Ti C Ti Al Ti C Ti Al Ti C Ti Al Ti C Ti Al Ti C Ti Al Ti C Ti Al Ti C Ti Al Ti C Ti Al Ti C Ti Al Ti C Ti Al Ti C Ti Al Ti C Ti Al Ti C Ti Al Ti C Ti Al Ti C Ti Al Ti C Ti", "substrate_atoms": 126, "positions_from_the_learned_potential_A": [[-6.12, 4.09, 6.79], [-8.17, 6.13, 7.9], [-8.17, 4.09, 9.31], [-6.13, 6.13, 9.31], [-6.13, 4.09, 10.7], [-8.17, 6.13, 11.75], [-6.13, 4.08, 13.81], [-8.17, 6.13, 14.84], [-8.17, 4.08, 16.25], [-6.13, 6.13, 16.25], [-6.13, 4.08, 17.66], [-8.17, 6.13, 18.7], [-6.13, 4.08, 20.75], [-8.17, 6.13, 21.79], [-8.16, 4.06, 23.17], [-6.03, 6.17, 23.15], [-6.05, 4.21, 24.52], [-8.16, 6.13, 25.3], [-6.12, 8.17, 6.79], [-8.17, 10.21, 7.9], [-8.17, 8.17, 9.31], [-6.13, 10.21, 9.31], [-6.13, 8.17, 10.7], [-8.17, 10.21, 11.75], [-6.13, 8.17, 13.81], [-8.17, 10.21, 14.84], [-8.17, 8.17, 16.25], [-6.13, 10.21, 16.25], [-6.13, 8.17, 17.66], [-8.17, 10.21, 18.7], [-6.13, 8.17, 20.75], [-8.16, 10.19, 21.78], [-8.18, 8.19, 23.18], [-6.13, 10.21, 23.31], [-6.07, 8.12, 24.6], [-8.31, 9.54, 26.05], [-2.04, 4.09, 6.79], [-4.08, 6.13, 7.9], [-4.08, 4.09, 9.31], [-2.04, 6.13, 9.31], [-2.04, 4.09, 10.7], [-4.08, 6.13, 11.75], [-2.04, 4.08, 13.81], [-4.08, 6.13, 14.84], [-4.08, 4.08, 16.25], [-2.04, 6.13, 16.25], [-2.04, 4.08, 17.66], [-4.08, 6.13, 18.7], [-2.04, 4.08, 20.75], [-4.08, 6.17, 21.69], [-4.09, 4.09, 23.11], [-2.04, 6.18, 23.14], [-2.04, 4.08, 24.27], [-3.79, 5.78, 25.84], [-2.04, 8.17, 6.79], [-4.08, 10.21, 7.9], [-4.08, 8.17, 9.31], [-6.13, 2.04, 9.31], [-2.04, 8.17, 10.7], [-4.08, 10.21, 11.75], [-2.04, 8.17, 13.81], [-4.08, 10.21, 14.84], [-4.08, 8.17, 16.25], [-6.13, 2.04, 16.25], [-2.04, 8.17, 17.66], [-4.08, 10.21, 18.7], [-2.04, 8.17, 20.75], [-4.09, 10.23, 21.77], [-4.06, 8.2, 23.26], [-6.1, 2.09, 23.28], [-2.04, 8.21, 24.58], [-3.95, 10.81, 25.99], [-10.21, 4.09, 6.79], [0.0, 2.05, 7.9], [0.0, 0.0, 9.31], [-10.21, 6.13, 9.31], [-10.21, 4.09, 10.7], [0.0, 2.04, 11.75], [-10.21, 4.08, 13.81], [0.0, 2.04, 14.84], [0.0, 0.0, 16.25], [-10.21, 6.13, 16.25], [-10.21, 4.08, 17.66], [0.0, 2.04, 18.7], [-10.21, 4.08, 20.75], [-0.01, 2.0, 21.69], [4.06, 8.13, 23.27], [-10.31, 6.09, 23.14], [-10.25, 4.15, 24.59], [-0.32, 2.4, 25.9], [2.04, 4.09, 6.79], [0.0, 6.13, 7.9], [0.0, 4.09, 9.31], [2.04, 6.13, 9.31], [2.04, 4.09, 10.7], [0.0, 6.13, 11.75], [2.04, 4.08, 13.81], [0.0, 6.13, 14.84], [0.0, 4.08, 16.25], [2.04, 6.13, 16.25], [2.04, 4.08, 17.66], [0.0, 6.13, 18.7], [2.04, 4.08, 20.75], [0.02, 6.14, 21.72], [0.01, 4.06, 23.1], [2.02, 6.08, 23.27], [1.96, 3.96, 24.5], [-0.34, 5.95, 25.82], [2.04, 8.17, 6.79], [-4.08, 2.05, 7.9], [0.0, 8.17, 9.31], [-2.04, 2.04, 9.31], [2.04, 8.17, 10.7], [-4.08, 2.04, 11.75], [2.04, 8.17, 13.81], [-4.08, 2.04, 14.84], [0.0, 8.17, 16.25], [-2.04, 2.04, 16.25], [2.04, 8.17, 17.66], [-4.08, 2.04, 18.7], [2.04, 8.17, 20.75], [-4.1, 2.02, 21.73], [-0.0, 8.17, 23.26], [-2.05, 1.98, 23.15], [2.04, 8.11, 24.59], [-3.68, 2.19, 25.9], [-2.1, 4.92, 39.29], [-0.54, 4.2, 37.04], [-0.63, 5.93, 35.87], [-2.07, 4.93, 34.7], [-0.52, 4.21, 32.44], [-2.07, 4.92, 30.14], [-0.64, 5.93, 29.0], [-0.5, 4.22, 27.81], [-5.09, 4.65, 39.29], [-3.54, 3.93, 37.04], [-3.62, 5.66, 35.87], [-5.07, 4.66, 34.7], [-3.52, 3.94, 32.44], [-5.06, 4.66, 30.17], [-3.62, 5.66, 28.99], [-3.59, 3.96, 27.81], [-9.72, 6.83, 39.29], [-8.17, 6.11, 37.04], [-8.25, 7.84, 35.87], [-9.7, 6.84, 34.7], [-8.15, 6.12, 32.44], [-9.7, 6.84, 30.18], [-8.24, 7.82, 29.02], [-8.17, 6.09, 27.78], [-0.47, 2.47, 39.29], [-11.16, 5.84, 37.04], [1.01, 3.48, 35.87], [-0.44, 2.48, 34.7], [-11.14, 5.84, 32.44], [-0.45, 2.49, 30.15], [1.01, 3.49, 29.0], [-11.13, 5.82, 27.85], [-3.46, 2.2, 39.29], [-1.9, 1.48, 37.04], [-1.99, 3.21, 35.87], [-3.44, 2.21, 34.7], [-1.88, 1.49, 32.44], [-3.42, 2.22, 30.16], [-1.99, 3.22, 28.92], [-1.91, 1.45, 27.81], [-2.37, 10.1, 39.29], [-0.81, 9.38, 37.04], [-4.98, 2.93, 35.87], [-2.35, 10.11, 34.7], [-0.79, 9.38, 32.44], [-2.34, 10.09, 30.19], [-4.99, 2.94, 28.99], [-0.84, 9.36, 27.87], [-8.09, 4.38, 39.29], [-6.53, 3.66, 37.04], [-6.62, 5.38, 35.87], [-8.06, 4.39, 34.7], [-6.51, 3.66, 32.44], [-8.07, 4.4, 30.2], [-6.63, 5.38, 29.01], [-6.59, 3.64, 27.92], [-11.09, 4.11, 39.29], [-9.53, 3.39, 37.04], [-9.61, 5.11, 35.87], [-11.06, 4.11, 34.7], [-9.51, 3.39, 32.44], [-11.08, 4.13, 30.18], [-9.61, 5.11, 29.02], [-9.54, 3.38, 27.91], [2.26, 7.92, 39.29], [-8.44, 11.28, 37.04], [-0.35, 0.76, 35.87], [2.28, 7.93, 34.7], [-8.42, 11.29, 32.44], [2.29, 7.94, 30.17], [-0.36, 0.77, 28.98], [-8.43, 11.29, 27.84], [-0.74, 7.65, 39.29], [0.82, 6.93, 37.04], [0.73, 8.65, 35.87], [-0.71, 7.65, 34.7], [0.84, 6.93, 32.44], [-0.71, 7.65, 30.17], [0.73, 8.66, 29.0], [0.82, 6.93, 27.86], [-3.73, 7.37, 39.29], [-2.18, 6.65, 37.04], [-2.26, 8.38, 35.87], [-3.71, 7.38, 34.7], [-2.16, 6.66, 32.44], [-3.7, 7.37, 30.18], [-2.27, 8.36, 29.02], [-2.18, 6.67, 27.81], [-5.37, 9.82, 39.29], [-3.81, 9.11, 37.04], [-7.98, 2.66, 35.87], [-5.34, 9.83, 34.7], [-3.79, 9.11, 32.44], [-5.35, 9.83, 30.21], [-3.91, 10.81, 29.08], [-3.83, 9.1, 27.85], [-8.36, 9.55, 39.29], [-6.81, 8.83, 37.04], [-6.89, 10.56, 35.87], [-8.34, 9.56, 34.7], [-6.78, 8.84, 32.44], [-8.34, 9.56, 30.21], [-6.89, 10.56, 29.04], [-6.78, 8.83, 27.92], [0.9, 5.19, 39.29], [-9.8, 8.56, 37.04], [2.37, 6.2, 35.87], [0.92, 5.2, 34.7], [-9.78, 8.57, 32.44], [0.91, 5.21, 30.18], [2.37, 6.21, 29.02], [-9.77, 8.57, 27.92], [-6.73, 7.1, 39.29], [-5.17, 6.38, 37.04], [-5.26, 8.11, 35.87], [-6.7, 7.11, 34.7], [-5.15, 6.39, 32.44], [-6.71, 7.1, 30.19], [-5.25, 8.1, 29.05], [-5.2, 6.39, 27.85]], "relaxed_positions_A": [[-6.12, 4.09, 6.79], [-8.17, 6.13, 7.9], [-8.17, 4.09, 9.31], [-6.13, 6.13, 9.31], [-6.13, 4.09, 10.7], [-8.17, 6.13, 11.75], [-6.13, 4.08, 13.81], [-8.17, 6.13, 14.84], [-8.17, 4.08, 16.25], [-6.13, 6.13, 16.25], [-6.13, 4.08, 17.66], [-8.17, 6.13, 18.7], [-6.13, 4.08, 20.75], [-8.16, 6.13, 21.85], [-8.14, 4.04, 23.15], [-6.0, 6.16, 23.14], [-6.01, 4.21, 24.56], [-8.15, 6.12, 25.2], [-6.12, 8.17, 6.79], [-8.17, 10.21, 7.9], [-8.17, 8.17, 9.31], [-6.13, 10.21, 9.31], [-6.13, 8.17, 10.7], [-8.17, 10.21, 11.75], [-6.13, 8.17, 13.81], [-8.17, 10.21, 14.84], [-8.17, 8.17, 16.25], [-6.13, 10.21, 16.25], [-6.13, 8.17, 17.66], [-8.17, 10.21, 18.7], [-6.13, 8.17, 20.75], [-8.16, 10.19, 21.79], [-8.19, 8.22, 23.16], [-6.13, 10.21, 23.29], [-6.1, 8.13, 24.61], [-8.38, 9.54, 26.06], [-2.04, 4.09, 6.79], [-4.08, 6.13, 7.9], [-4.08, 4.09, 9.31], [-2.04, 6.13, 9.31], [-2.04, 4.09, 10.7], [-4.08, 6.13, 11.75], [-2.04, 4.08, 13.81], [-4.08, 6.13, 14.84], [-4.08, 4.08, 16.25], [-2.04, 6.13, 16.25], [-2.04, 4.08, 17.66], [-4.08, 6.13, 18.7], [-2.04, 4.08, 20.75], [-4.06, 6.16, 21.73], [-4.07, 4.09, 23.13], [-2.03, 6.18, 23.15], [-2.05, 4.12, 24.43], [-3.82, 5.98, 25.76], [-2.04, 8.17, 6.79], [-4.08, 10.21, 7.9], [-4.08, 8.17, 9.31], [-6.13, 2.04, 9.31], [-2.04, 8.17, 10.7], [-4.08, 10.21, 11.75], [-2.04, 8.17, 13.81], [-4.08, 10.21, 14.84], [-4.08, 8.17, 16.25], [-6.13, 2.04, 16.25], [-2.04, 8.17, 17.66], [-4.08, 10.21, 18.7], [-2.04, 8.17, 20.75], [-4.07, 10.23, 21.8], [-4.05, 8.21, 23.25], [-6.08, 2.08, 23.27], [-2.02, 8.21, 24.62], [-3.92, 10.75, 25.97], [-10.21, 4.09, 6.79], [0.0, 2.05, 7.9], [0.0, 0.0, 9.31], [-10.21, 6.13, 9.31], [-10.21, 4.09, 10.7], [0.0, 2.04, 11.75], [-10.21, 4.08, 13.81], [0.0, 2.04, 14.84], [0.0, 0.0, 16.25], [-10.21, 6.13, 16.25], [-10.21, 4.08, 17.66], [0.0, 2.04, 18.7], [-10.21, 4.08, 20.75], [-0.02, 2.02, 21.72], [4.07, 8.14, 23.26], [-10.33, 6.09, 23.14], [-10.2, 4.13, 24.59], [-0.34, 2.31, 25.9], [2.04, 4.09, 6.79], [0.0, 6.13, 7.9], [0.0, 4.09, 9.31], [2.04, 6.13, 9.31], [2.04, 4.09, 10.7], [0.0, 6.13, 11.75], [2.04, 4.08, 13.81], [0.0, 6.13, 14.84], [0.0, 4.08, 16.25], [2.04, 6.13, 16.25], [2.04, 4.08, 17.66], [0.0, 6.13, 18.7], [2.04, 4.08, 20.75], [0.01, 6.13, 21.78], [-0.02, 4.06, 23.11], [2.04, 6.09, 23.24], [1.93, 3.95, 24.54], [-0.14, 5.98, 25.68], [2.04, 8.17, 6.79], [-4.08, 2.05, 7.9], [0.0, 8.17, 9.31], [-2.04, 2.04, 9.31], [2.04, 8.17, 10.7], [-4.08, 2.04, 11.75], [2.04, 8.17, 13.81], [-4.08, 2.04, 14.84], [0.0, 8.17, 16.25], [-2.04, 2.04, 16.25], [2.04, 8.17, 17.66], [-4.08, 2.04, 18.7], [2.04, 8.17, 20.75], [-4.09, 2.04, 21.76], [0.01, 8.19, 23.24], [-2.04, 2.01, 23.17], [2.05, 8.13, 24.6], [-3.77, 2.18, 25.9], [-2.1, 4.91, 39.35], [-0.54, 4.19, 37.1], [-0.63, 5.92, 35.92], [-2.08, 4.92, 34.76], [-0.52, 4.2, 32.5], [-2.09, 4.91, 30.17], [-0.65, 5.92, 29.01], [-0.54, 4.2, 27.87], [-5.1, 4.64, 39.35], [-3.54, 3.92, 37.1], [-3.62, 5.64, 35.92], [-5.07, 4.65, 34.76], [-3.52, 3.92, 32.5], [-5.09, 4.64, 30.22], [-3.66, 5.65, 29.02], [-3.6, 3.94, 27.86], [-9.73, 6.81, 39.35], [-8.17, 6.1, 37.1], [-8.25, 7.82, 35.92], [-9.7, 6.82, 34.76], [-8.15, 6.1, 32.5], [-9.72, 6.81, 30.23], [-8.26, 7.81, 29.05], [-8.2, 6.09, 27.81], [-0.47, 2.46, 39.35], [-11.16, 5.82, 37.1], [1.0, 3.46, 35.92], [-0.44, 2.47, 34.76], [-11.14, 5.83, 32.5], [-0.48, 2.47, 30.19], [0.98, 3.46, 29.04], [-11.14, 5.82, 27.9], [-3.46, 2.19, 39.35], [-1.91, 1.47, 37.1], [-1.99, 3.19, 35.92], [-3.44, 2.19, 34.76], [-1.88, 1.47, 32.5], [-3.45, 2.2, 30.19], [-2.02, 3.2, 28.96], [-1.94, 1.43, 27.87], [-2.37, 10.08, 39.35], [-0.82, 9.36, 37.1], [-4.99, 2.92, 35.92], [-2.35, 10.09, 34.76], [-0.8, 9.37, 32.5], [-2.36, 10.08, 30.24], [-5.02, 2.92, 29.03], [-0.88, 9.34, 27.94], [-8.09, 4.36, 39.35], [-6.54, 3.65, 37.1], [-6.62, 5.37, 35.92], [-8.07, 4.37, 34.76], [-6.51, 3.65, 32.5], [-8.09, 4.39, 30.24], [-6.66, 5.37, 29.05], [-6.6, 3.64, 27.97], [-11.09, 4.09, 39.35], [-9.53, 3.37, 37.1], [-9.62, 5.1, 35.92], [-11.06, 4.1, 34.76], [-9.51, 3.38, 32.5], [-11.09, 4.11, 30.23], [-9.62, 5.1, 29.05], [-9.55, 3.36, 27.96], [2.26, 7.9, 39.35], [-8.44, 11.27, 37.1], [-0.36, 0.74, 35.92], [2.28, 7.91, 34.76], [-8.42, 11.28, 32.5], [2.26, 7.92, 30.21], [-0.37, 0.75, 29.02], [-8.44, 11.27, 27.91], [-0.74, 7.63, 39.35], [0.82, 6.91, 37.1], [0.73, 8.64, 35.92], [-0.71, 7.64, 34.76], [0.84, 6.92, 32.5], [-0.73, 7.63, 30.22], [0.7, 8.64, 29.03], [0.81, 6.92, 27.9], [-3.74, 7.36, 39.35], [-2.18, 6.64, 37.1], [-2.26, 8.37, 35.92], [-3.71, 7.37, 34.76], [-2.16, 6.65, 32.5], [-3.73, 7.36, 30.23], [-2.3, 8.35, 29.08], [-2.2, 6.67, 27.88], [-5.37, 9.81, 39.35], [-3.81, 9.09, 37.1], [-7.98, 2.65, 35.92], [-5.34, 9.82, 34.76], [-3.79, 9.1, 32.5], [-5.37, 9.81, 30.26], [-3.93, 10.81, 29.12], [-3.84, 9.1, 27.94], [-8.36, 9.54, 39.35], [-6.81, 8.82, 37.1], [-6.89, 10.54, 35.92], [-8.34, 9.55, 34.76], [-6.79, 8.83, 32.5], [-8.36, 9.55, 30.24], [-6.91, 10.54, 29.07], [-6.79, 8.81, 27.97], [0.89, 5.18, 39.35], [-9.8, 8.55, 37.1], [2.37, 6.19, 35.92], [0.92, 5.19, 34.76], [-9.78, 8.55, 32.5], [0.89, 5.19, 30.21], [2.35, 6.19, 29.04], [-9.8, 8.53, 27.97], [-6.73, 7.09, 39.35], [-5.17, 6.37, 37.1], [-5.26, 8.09, 35.92], [-6.71, 7.1, 34.76], [-5.15, 6.37, 32.5], [-6.73, 7.08, 30.23], [-5.27, 8.08, 29.09], [-5.24, 6.37, 27.9]], "largest_force_eV_per_A": 0.053}, "run_times": ["structure search with the learned potential PET-MAD and D3 (246 atoms): 390 s on 16 vCPUs (AMD EPYC).", "r²SCAN+rVV10 potentials and edges of a bulk crystal in our DFT code (6 atoms): 6 s on 16 vCPUs (AMD EPYC).", "HSE06 band edges of a bulk crystal in our DFT code (6 atoms): 14 s on 16 vCPUs (Intel Xeon).", "r²SCAN+rVV10 relaxation of a slab in our DFT code, 5 runs (120 to 246 atoms): 101 to 2,409 s each on 16 vCPUs (Intel Xeon).", "r²SCAN+rVV10 single point of a slab in our DFT code, 2 runs (246 atoms): 311 to 514 s each on 60 vCPUs (AMD EPYC, Intel Xeon).", "r²SCAN+rVV10 single point of a slab in our DFT code, 3 runs (120 to 126 atoms): 73 to 236 s each on 16 vCPUs (Intel Xeon)."]}